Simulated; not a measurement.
{"material": "Ni2Al3", "structure_type": "D513", "space_group": "P-3m1 (164)", "method": "Plane-wave PAW DFT, on a perfect, fully ordered crystal. r²SCAN, PBEsol and RPBE each relaxed it at 0 K within its space group, and searched its primitive cell for a lower electronic or magnetic state. Each keeps its own lattice. The main method is r²SCAN, whose lattice and moments any further method takes, with no such search. Spin–orbit coupling is left out unless it's named. The values are thermal means at 295 K over the interpolated bands' Fermi surface, of both spins. ρλ is the resistivity times the mean free path if every state has the same path, and at equal specularity and reflection a lower one usually means that walls and grain boundaries cost less. Its mean is that of the mean conductivity. The ballistic conductance is per area of the named plane. Sheets are counted in the double-zone scheme where the space group sticks bands together. A separate HSE06 run did search for a lower state, and the doubts give its result. These values have no lab check of their own.", "conventional_cell_by_method": {"r²SCAN": {"a_A": 4.0061, "c_A": 4.8662}, "PBEsol": {"a_A": 4.0016, "c_A": 4.862}, "RPBE": {"a_A": 4.0734, "c_A": 4.9448}}, "primitive_cell_in_r²SCAN": {"vectors_A": [[4.0061, 0.0, 0.0], [-2.0031, 3.4694, 0.0], [0.0, 0.0, 4.8662]], "fractional_sites": [["Al", 0.0, 0.0, 0.0], ["Al", 0.3333, 0.6667, 0.6483], ["Al", 0.6667, 0.3333, 0.3517], ["Ni", 0.3333, 0.6667, 0.1461], ["Ni", 0.6667, 0.3333, 0.8539]]}, "by_method": {"r²SCAN": {"rho_lambda_1e-16_ohm_m2": {"along a": 12.3, "along c": 20.7, "mean": 14.3}, "ballistic_conductance_1e15_S_m2": {"(0001)": 0.416, "(10-10)": 0.568, "(11-20)": 0.563, "(10-11)": 0.536, "mean over all planes": 0.526}, "area_of_both_spins_per_A2": 21.4, "mean_speed_1e5_m_s": 8.38, "states_per_eV_and_atom": 0.237}, "PBEsol": {"rho_lambda_1e-16_ohm_m2": {"along a": 11.8, "along c": 18.7, "mean": 13.5}, "ballistic_conductance_1e15_S_m2": {"(0001)": 0.453, "(10-10)": 0.597, "(11-20)": 0.59, "(10-11)": 0.568, "mean over all planes": 0.557}, "area_of_both_spins_per_A2": 22.7, "mean_speed_1e5_m_s": 7.93, "states_per_eV_and_atom": 0.269}, "RPBE": {"rho_lambda_1e-16_ohm_m2": {"along a": 12.3, "along c": 19.3, "mean": 14.0}, "ballistic_conductance_1e15_S_m2": {"(0001)": 0.439, "(10-10)": 0.577, "(11-20)": 0.569, "(10-11)": 0.548, "mean over all planes": 0.537}, "area_of_both_spins_per_A2": 21.9, "mean_speed_1e5_m_s": 7.73, "states_per_eV_and_atom": 0.282}, "r²SCAN with spin–orbit coupling": {"rho_lambda_1e-16_ohm_m2": {"along a": 12.3, "along c": 20.8, "mean": 14.3}, "ballistic_conductance_1e15_S_m2": {"(0001)": 0.414, "(10-10)": 0.568, "(11-20)": 0.563, "(10-11)": 0.535, "mean over all planes": 0.525}, "area_of_both_spins_per_A2": 21.4, "mean_speed_1e5_m_s": 8.37, "states_per_eV_and_atom": 0.237}, "LAK": {"rho_lambda_1e-16_ohm_m2": {"along a": 12.7, "along c": 21.5, "mean": 14.7}, "ballistic_conductance_1e15_S_m2": {"(0001)": 0.402, "(10-10)": 0.554, "(11-20)": 0.549, "(10-11)": 0.521, "mean over all planes": 0.511}, "area_of_both_spins_per_A2": 20.8, "mean_speed_1e5_m_s": 8.4, "states_per_eV_and_atom": 0.217}, "TASK": {"rho_lambda_1e-16_ohm_m2": {"along a": 12.6, "along c": 22.1, "mean": 14.7}, "ballistic_conductance_1e15_S_m2": {"(0001)": 0.392, "(10-10)": 0.555, "(11-20)": 0.552, "(10-11)": 0.519, "mean over all planes": 0.51}, "area_of_both_spins_per_A2": 20.8, "mean_speed_1e5_m_s": 8.9, "states_per_eV_and_atom": 0.209}, "HSE06": {"rho_lambda_1e-16_ohm_m2": {"along a": 11.8, "along c": 18.9, "mean": 13.5}, "ballistic_conductance_1e15_S_m2": {"(0001)": 0.449, "(10-10)": 0.596, "(11-20)": 0.587, "(10-11)": 0.567, "mean over all planes": 0.555}, "area_of_both_spins_per_A2": 22.6, "mean_speed_1e5_m_s": 10.1, "states_per_eV_and_atom": 0.209}}, "mean_rho_lambda": {"range_across_methods_as_percent_of_their_mean": 8.7, "over_copper's_in_the_same_functional": {"r²SCAN": 2.17, "PBEsol": 2.07, "RPBE": 2.02, "r²SCAN with spin–orbit coupling": 2.17, "LAK": 2.22, "TASK": 2.24, "HSE06": 2.05}}, "sheets_in_r²SCAN_at_0_K_with_at_least_1_percent_of_the_area": [{"copies": 1, "form": "open", "percent_of_the_area": 45.0, "mean_speed_1e5_m_s": 7.46}, {"copies": 1, "form": "open", "percent_of_the_area": 34.0, "mean_speed_1e5_m_s": 8.51}, {"copies": 1, "form": "closed, around holes", "percent_of_the_area": 19.0, "mean_speed_1e5_m_s": 11.2}, {"copies": 2, "form": "closed, around electrons", "percent_of_the_area": 2.4, "mean_speed_1e5_m_s": 1.31}], "percent_of_the_projected_states_within_0.1_eV_of_the_Fermi_level_in_r²SCAN": {"Al s": 5, "Al p": 45, "Al d": 1, "Ni s": 2, "Ni p": 6, "Ni d": 40}, "notes_on_the_results": {"doubts": ["In HSE06 the program warned of a possible lower state, with a gap or unpaired spins, though true metals can get that warning too. A search of the primitive cell found none."]}, "run_times": ["r²SCAN relaxation of the crystal, with a search for lower electronic states, in the DFT code (5 atoms): 76 s on 16 vCPUs (AMD EPYC).", "PBEsol relaxation of the crystal, with a search for lower electronic states, in the DFT code (5 atoms): 31 s on 32 vCPUs (AMD EPYC).", "RPBE relaxation of the crystal, with a search for lower electronic states, in the DFT code (5 atoms): 37 s on 32 vCPUs (AMD EPYC).", "r²SCAN Fermi surface, in the DFT code (5 atoms): 18 s on 16 vCPUs (AMD EPYC).", "PBEsol Fermi surface, in the DFT code (5 atoms): 13 s on 16 vCPUs (AMD EPYC).", "RPBE Fermi surface, in the DFT code (5 atoms): 13 s on 16 vCPUs (Intel Xeon).", "r²SCAN with spin–orbit coupling Fermi surface, in the DFT code (5 atoms): 23 s on 16 vCPUs (AMD EPYC).", "LAK Fermi surface, in the DFT code (5 atoms): 13 s on 16 vCPUs (AMD EPYC).", "TASK Fermi surface, in the DFT code (5 atoms): 10 s on 16 vCPUs (AMD EPYC).", "HSE06 Fermi surface, in the DFT code (5 atoms): 19 s on 16 vCPUs (AMD EPYC).", "HSE06 Fermi surface after a search for lower electronic states, in the DFT code (5 atoms): 86 s on 16 vCPUs (AMD EPYC)."]}